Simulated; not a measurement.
{"material": "Pn-3m SiC₂N₄(110) on Cc Ga₂Se₃(010)", "family": "junctions of semiconductors and insulators", "design": {"substrate": "Ga2Se3", "film": "SiC2N4", "fit": 1}, "method": "One abrupt interface between two stoichiometric slabs in vacuum, at 0 K, with the film strained to the substrate. Indices are on the axes of each space group's standard setting. Each crystal was relaxed beforehand in r²SCAN+rVV10 in VASP. The learned potential PET-MAD ranked its faces and endings, and with D3 chose the arrangement, and but for magnetic metals and some other magnets set the film's thinning and inner displacements and each slab's far face, which DFT holds as they are. r²SCAN+rVV10 in our DFT code (PAW, 480 eV, dipole correction) relaxed up to 6 Å on each side of the interface, and the same atoms of each slab alone, for up to three pairs of endings. The values are those of the pair with the highest work of separation less the cost of its two cuts, which is the potential's less what the bare slabs gain in DFT. Band edges are those of the unstrained bulk crystals in HSE06, plus any spin–orbit shift from r²SCAN in VASP, lined up by the atoms' potentials in each slab's middle, and followed to the interface along any field there.", "check_against_measurements": {"summary": "The valence offsets were compared with published measurements on 103 pairs, whatever face was measured, and the conduction offsets on 40, many of them derived from measured gaps. They were 0.91 and 0.93 eV off (root mean square). Half of the valence offsets were within 0.38 eV, but 19 missed by over 1 eV, and the worst by 3.9 eV. Sorted afterwards, those with a face that is said to be made neutral by a partly filled plane, or with a warning of a field, did no better than predicting no change, and those with a gap of over 6 eV were about 1.2 eV off. The work and the dipole are unchecked. About a fifth of the library was added after this comparison: most of its magnets, ordered alloys and semimetals, every crystal of over 24 atoms, and those with Pr, Nd or a noble gas.", "properties": {"valence offset": {"bar": "missed, with a mean error in a change of 0.92 eV, against a bar of 0.35 and 1.76 for predicting no change", "least_change_taken_as_resolved": "0.95 eV"}, "conduction offset": {"bar": "missed, with a mean error in a change of 0.70 eV, against a bar of 0.35 and 1.42 for predicting no change", "least_change_taken_as_resolved": "0.95 eV"}}}, "known_limit": "Our DFT code often warns that a k-mesh, which is shifted off Γ, lacks the crystal's symmetry. For 107 bulk crystals with that warning, the HSE06 gaps were within 0.1 eV of VASP's. Its effect on the slabs is untested.", "warnings": ["Nothing tests how far the two crystals would react in time, or whether this interface could be grown. Other faces, endings or oxygen contents can give very different values."], "caution": "Some of these results are doubtful; see the notes after them.", "substrate": {"formula": "Ga2Se3", "space_group": "Cc", "lattice_lengths_A": [6.68, 11.665, 6.658], "face": "(010)", "cells_in_the_ending": 1, "outer_planes_before_relaxing": "GaSe₂, Ga₂Se₂ at 2.0 Å", "on_the_relaxed_bare_face": "each element's outermost atom lies at a depth of 0.0 Å for Se and 0.6 Å for Ga", "hse06_gap_eV": 2.06, "r2scan_rvv10_gap_without_spin_orbit_coupling_eV": 1.6, "spin_orbit_coupling_included": true, "bare_ionisation_energy_eV": 5.8, "bare_electron_affinity_eV": 3.75}, "film": {"formula": "SiC2N4", "space_group": "Pn-3m", "lattice_lengths_A": [6.639, 6.639, 6.639], "face": "(110)", "cells_in_the_ending": 1, "outer_planes_before_relaxing": "N, C at 1.0 Å, N at 2.0 Å (the cut goes through a plane of N₂, and leaves it partly filled, with N)", "on_the_relaxed_bare_face": "each element's outermost atom lies at a depth of 0.0 Å for N, 0.2 Å for C and 0.7 Å for Si", "note": "The lattice lengths are the unstrained crystal's, and the bare levels the strained film's.", "hse06_gap_eV": 5.56, "r2scan_rvv10_gap_without_spin_orbit_coupling_eV": 4.79, "spin_orbit_coupling_included": false, "bare_ionisation_energy_eV": 7.58, "bare_electron_affinity_eV": 2.02}, "fit": "2 cells of SiC₂N₄(110) on 3 of Ga₂Se₃(010), with [001] along [100], in 126.4 Å² and 232 atoms; the film is strained by +1.4% and −0.1% in the plane and −0.8% along its normal", "values": {"valence_offset_eV": -1.45, "conduction_offset_eV": 2.05, "work_of_separation_J_per_m2": 0.51, "shortest_distance_across_A": 1.86, "interface_dipole_eV": 0.33, "alignment": "straddling (type I), with the lower conduction edge in Ga₂Se₃ and the higher valence edge in Ga₂Se₃"}, "standard_errors": {"valence_offset_eV": 0.08, "conduction_offset_eV": 0.08, "interface_dipole_eV": 0.08}, "definitions": {"valence_offset_eV": "The film's valence edge less the substrate's.", "conduction_offset_eV": "The film's conduction edge less the substrate's.", "work_of_separation_J_per_m2": "The energy to part the interface into two relaxed slabs, with the film still strained.", "shortest_distance_across_A": "The shortest distance between an atom of the substrate and one of the film.", "interface_dipole_eV": "How far joining raises the film's levels against the substrate's, from where a common vacuum level puts them.", "standard_errors": "Rough allowances for tied endings, a field in a slab, charge in r²SCAN's bands or a semimetal's gap on the k-mesh. They aren't statistical, and leave out the method's own error."}, "search": ["the learned potential PET-MAD, with D3's dispersion, relaxed 32 placings, and has a work of separation of 0.51 J/m² for this one", "Ga₂Se₃ ends, before relaxing and in one cell of its face, in GaSe₂, Ga₂Se₂ at 2.0 Å", "SiC₂N₄ ends, before relaxing and in one cell of its face, in N, C at 1.0 Å, N at 2.0 Å (the cut goes through a plane of N₂, and leaves it partly filled, with N)"], "other_endings": [], "bonding": "shortest distance across 1.86 Å (N–Ga, the film's atom first); contacts within 1.17 times their covalent radii and 0.7 Å of both atoms' shortest: N–Ga 1.6 per nm² at 1.86–1.91 Å, Si–Se 1.6 per nm² at 2.35–2.38 Å", "structure": {"cell_A": [[-2.142, 6.327, 0.0], [-17.831, -6.327, 0.0], [0.0, 0.0, 56.0]], "symbols": "Se Se Ga Se Ga Ga Se Ga Se Se Se Se Ga Se Ga Ga Se Ga Se Se Se Se Ga Se Ga Ga Se Ga Se Se Se Se Ga Se Ga Ga Se Ga Se Se Se Se Ga Se Ga Ga Se Ga Se Se Se Se Ga Se Ga Ga Se Ga Se Se Se Se Ga Se Ga Ga Se Ga Se Se Se Se Ga Se Ga Ga Se Ga Se Se Se Se Ga Se Ga Ga Se Ga Se Se Se Se Ga Se Ga Ga Se Ga Se Se Se Se Ga Se Ga Ga Se Ga Se Se Se Se Ga Se Ga Ga Se Ga Se Se N C N Si Si C C N N N N N N C C N N Si Si C C N N N N N N C C N N Si Si C C N N N N N N C C N N Si Si C C N N N N N C N N C N Si Si C C N N N N N N C C N N Si Si C C N N N N N N C C N N Si Si C C N N N N N N C C N N Si Si C C N N N N N C N", "substrate_atoms": 120, "positions_from_the_learned_potential_A": [[-8.97, -0.99, 7.6], [-13.2, 2.29, 7.75], [-7.02, 0.07, 8.2], [-10.02, 2.24, 9.58], [-7.71, 2.98, 9.68], [-9.89, -0.25, 9.66], [-12.26, -0.92, 9.87], [-11.05, 3.16, 11.61], [-8.83, -0.83, 11.68], [-13.27, 2.11, 11.7], [-9.95, 2.11, 13.54], [-12.12, -0.83, 13.56], [-7.74, 3.17, 13.6], [-8.96, -0.9, 15.42], [-6.62, -0.19, 15.5], [-11.02, 2.97, 15.57], [-13.36, 2.26, 15.64], [-9.99, 0.0, 17.46], [-9.87, 2.33, 17.51], [-12.21, -1.05, 17.53], [-8.88, -1.05, 19.37], [-13.19, 2.33, 19.39], [-6.66, 0.0, 19.44], [-10.03, 2.26, 21.26], [-7.69, 2.97, 21.33], [-9.95, -0.19, 21.4], [-12.29, -0.9, 21.48], [-8.92, -3.16, 23.3], [-8.79, -0.83, 23.34], [-13.28, 2.11, 23.36], [-9.93, 2.0, 25.11], [-12.23, -0.83, 25.01], [-7.78, 3.14, 25.27], [-8.96, -1.22, 26.93], [-6.77, -0.24, 27.24], [-10.91, 2.71, 27.24], [-13.32, 2.22, 27.29], [-10.18, -0.6, 28.96], [-9.68, 1.76, 28.99], [-12.46, -1.14, 29.01], [-4.46, 5.34, 7.6], [-6.54, 2.29, 7.75], [-0.37, 0.07, 8.2], [-3.37, 2.24, 9.58], [-1.06, 2.98, 9.68], [-3.24, -0.25, 9.66], [-5.6, -0.92, 9.87], [-4.39, 3.16, 11.61], [-4.31, 5.49, 11.68], [-6.62, 2.11, 11.7], [-3.29, 2.11, 13.54], [-5.47, -0.83, 13.56], [-1.08, 3.17, 13.6], [-4.45, 5.43, 15.42], [-2.1, 6.13, 15.5], [-4.36, 2.97, 15.57], [-6.71, 2.26, 15.64], [-3.34, 0.0, 17.46], [-3.21, 2.33, 17.51], [-5.55, -1.05, 17.53], [-4.36, 5.27, 19.37], [-6.54, 2.33, 19.39], [-0.01, 0.0, 19.44], [-3.38, 2.26, 21.26], [-1.03, 2.97, 21.33], [-3.29, -0.19, 21.4], [-5.63, -0.9, 21.48], [-4.41, 3.17, 23.3], [-4.28, 5.5, 23.34], [-6.62, 2.11, 23.36], [-3.3, 2.14, 25.2], [-5.49, -0.86, 25.35], [-1.08, 3.19, 25.29], [-2.38, -0.81, 26.89], [-2.14, 6.07, 27.2], [-4.46, 3.08, 27.16], [-6.75, 2.25, 27.3], [-3.51, 0.09, 28.89], [-3.37, 2.41, 29.1], [-5.68, -1.02, 29.32], [-15.63, -0.99, 7.6], [-17.71, -4.04, 7.75], [-13.68, 0.07, 8.2], [-14.54, -4.09, 9.58], [-12.23, -3.35, 9.68], [-16.55, -0.25, 9.66], [-18.92, -0.92, 9.87], [-15.56, -3.16, 11.61], [-15.49, -0.83, 11.68], [-17.79, -4.22, 11.7], [-14.47, -4.22, 13.54], [-18.78, -0.83, 13.56], [-12.25, -3.16, 13.6], [-15.62, -0.9, 15.42], [-13.28, -0.19, 15.5], [-15.54, -3.36, 15.57], [-17.88, -4.06, 15.64], [-16.65, 0.0, 17.46], [-14.38, -3.99, 17.51], [-18.87, -1.05, 17.53], [-15.54, -1.05, 19.37], [-17.71, -3.99, 19.39], [-13.32, 0.0, 19.44], [-14.55, -4.06, 21.26], [-12.21, -3.36, 21.33], [-16.61, -0.19, 21.4], [-18.95, -0.9, 21.48], [-15.58, -3.16, 23.3], [-15.45, -0.83, 23.34], [-17.8, -4.22, 23.36], [-14.47, -4.15, 25.32], [-18.82, -0.81, 25.22], [-12.19, -3.13, 25.3], [-15.64, -0.8, 27.02], [-13.18, -0.2, 27.05], [-15.64, -3.21, 27.26], [-17.89, -4.06, 27.36], [-17.04, 0.08, 28.74], [-14.3, -3.97, 29.33], [-19.0, -0.91, 29.31], [-15.34, -5.35, 48.4], [-17.27, 0.6, 47.31], [-17.05, 0.21, 46.12], [-16.45, -0.59, 44.86], [-2.28, 1.95, 44.18], [-13.56, -0.55, 44.87], [-17.79, -3.08, 44.48], [-12.33, -0.26, 44.87], [-14.71, -0.78, 44.89], [-18.52, -4.06, 44.21], [-17.01, -2.22, 44.7], [-2.76, 0.54, 43.45], [-16.77, 0.05, 43.34], [-2.0, -0.15, 42.74], [-16.93, 1.07, 42.71], [-3.46, 5.5, 42.06], [-14.94, -4.28, 42.05], [-3.08, 4.55, 40.73], [-15.34, -3.31, 40.73], [-18.12, -2.54, 40.73], [-13.68, -0.95, 40.73], [-16.94, -2.76, 40.75], [-1.47, 3.99, 40.71], [-14.35, -1.95, 40.73], [-12.97, 0.02, 40.73], [-14.98, -4.25, 39.39], [-3.47, 5.51, 39.41], [-14.82, -4.91, 38.39], [-1.43, -0.18, 38.4], [-16.83, 0.75, 37.4], [-1.56, 0.47, 37.39], [-16.45, -0.2, 36.07], [-1.97, 1.43, 36.07], [-13.66, -0.96, 36.08], [-18.14, -2.54, 36.08], [-12.48, -1.18, 36.09], [-14.85, -0.76, 36.06], [-0.98, 2.8, 36.07], [-17.43, -1.56, 36.07], [-1.66, 0.47, 34.7], [-16.72, 0.68, 34.63], [-3.25, 5.72, 34.61], [-14.43, -5.04, 33.62], [-2.7, 4.64, 34.5], [-14.26, -4.45, 32.56], [-2.63, 3.86, 32.97], [-15.05, -3.33, 31.57], [-17.8, -3.2, 32.17], [-13.55, -0.98, 31.97], [-16.7, -3.4, 31.7], [-18.9, -3.04, 32.61], [-14.46, -1.76, 31.75], [-12.72, -0.17, 32.23], [-3.02, 5.07, 31.9], [-3.84, 5.37, 31.06], [-9.47, -1.82, 30.22], [-6.43, -2.18, 48.4], [-8.35, 3.76, 47.31], [-8.13, 3.38, 46.12], [-7.53, 2.57, 44.86], [-11.19, -1.22, 44.18], [-4.65, 2.61, 44.87], [-8.87, 0.09, 44.48], [-3.42, 2.91, 44.87], [-5.8, 2.38, 44.89], [-9.61, -0.89, 44.21], [-8.1, 0.94, 44.7], [-11.67, -2.63, 43.45], [-7.86, 3.21, 43.34], [-10.92, -3.32, 42.74], [-8.02, 4.23, 42.71], [-12.38, 2.34, 42.06], [-6.02, -1.11, 42.05], [-11.99, 1.38, 40.73], [-6.42, -0.15, 40.73], [-9.21, 0.62, 40.73], [-4.77, 2.21, 40.73], [-8.03, 0.4, 40.75], [-10.39, 0.82, 40.71], [-5.44, 1.21, 40.73], [-4.06, 3.18, 40.73], [-6.07, -1.09, 39.39], [-12.39, 2.35, 39.41], [-5.9, -1.74, 38.39], [-10.35, -3.34, 38.4], [-7.92, 3.92, 37.4], [-10.48, -2.7, 37.39], [-7.54, 2.97, 36.07], [-10.88, -1.73, 36.07], [-4.75, 2.2, 36.08], [-9.22, 0.63, 36.08], [-3.57, 1.99, 36.09], [-5.93, 2.41, 36.06], [-9.9, -0.37, 36.07], [-8.51, 1.6, 36.07], [-10.68, -2.62, 34.66], [-7.83, 3.85, 34.64], [-12.26, 2.68, 34.34], [-5.94, -2.08, 33.54], [-11.72, 1.66, 33.97], [-6.23, -1.69, 32.42], [-11.64, 1.16, 32.34], [-6.22, -0.26, 31.52], [-8.88, 0.57, 31.84], [-4.36, 1.69, 32.45], [-7.7, 0.55, 31.55], [-10.05, 0.62, 32.13], [-4.97, 0.75, 32.01], [-3.72, 2.57, 32.94], [-12.13, 2.41, 31.34], [-9.73, -2.85, 30.78], [-2.44, -0.61, 30.19]], "relaxed_positions_A": [[-8.97, -0.99, 7.6], [-13.2, 2.29, 7.75], [-7.02, 0.07, 8.2], [-10.02, 2.24, 9.58], [-7.71, 2.98, 9.68], [-9.89, -0.25, 9.66], [-12.26, -0.92, 9.87], [-11.05, 3.16, 11.61], [-8.83, -0.83, 11.68], [-13.27, 2.11, 11.7], [-9.95, 2.11, 13.54], [-12.12, -0.83, 13.56], [-7.74, 3.17, 13.6], [-8.96, -0.9, 15.42], [-6.62, -0.19, 15.5], [-11.02, 2.97, 15.57], [-13.36, 2.26, 15.64], [-9.99, 0.0, 17.46], [-9.87, 2.33, 17.51], [-12.21, -1.05, 17.53], [-8.88, -1.05, 19.37], [-13.19, 2.33, 19.39], [-6.66, 0.0, 19.44], [-10.03, 2.26, 21.26], [-7.69, 2.97, 21.33], [-9.95, -0.19, 21.4], [-12.29, -0.9, 21.48], [-8.92, -3.16, 23.3], [-8.79, -0.83, 23.34], [-13.28, 2.11, 23.36], [-9.91, 2.0, 25.11], [-12.19, -0.81, 25.03], [-7.76, 3.15, 25.27], [-8.95, -1.2, 26.95], [-6.77, -0.21, 27.23], [-10.88, 2.71, 27.25], [-13.31, 2.24, 27.29], [-10.18, -0.58, 28.97], [-9.67, 1.78, 29.02], [-12.48, -1.08, 29.04], [-4.46, 5.34, 7.6], [-6.54, 2.29, 7.75], [-0.37, 0.07, 8.2], [-3.37, 2.24, 9.58], [-1.06, 2.98, 9.68], [-3.24, -0.25, 9.66], [-5.6, -0.92, 9.87], [-4.39, 3.16, 11.61], [-4.31, 5.49, 11.68], [-6.62, 2.11, 11.7], [-3.29, 2.11, 13.54], [-5.47, -0.83, 13.56], [-1.08, 3.17, 13.6], [-4.45, 5.43, 15.42], [-2.1, 6.13, 15.5], [-4.36, 2.97, 15.57], [-6.71, 2.26, 15.64], [-3.34, 0.0, 17.46], [-3.21, 2.33, 17.51], [-5.55, -1.05, 17.53], [-4.36, 5.27, 19.37], [-6.54, 2.33, 19.39], [-0.01, 0.0, 19.44], [-3.38, 2.26, 21.26], [-1.03, 2.97, 21.33], [-3.29, -0.19, 21.4], [-5.63, -0.9, 21.48], [-4.41, 3.17, 23.3], [-4.28, 5.5, 23.34], [-6.62, 2.11, 23.36], [-3.29, 2.12, 25.21], [-5.43, -0.84, 25.39], [-1.08, 3.18, 25.29], [-2.34, -0.86, 27.1], [-2.1, 6.07, 27.26], [-4.41, 3.01, 27.19], [-6.74, 2.26, 27.32], [-3.5, 0.04, 29.08], [-3.31, 2.36, 29.14], [-5.73, -1.01, 29.36], [-15.63, -0.99, 7.6], [-17.71, -4.04, 7.75], [-13.68, 0.07, 8.2], [-14.54, -4.09, 9.58], [-12.23, -3.35, 9.68], [-16.55, -0.25, 9.66], [-18.92, -0.92, 9.87], [-15.56, -3.16, 11.61], [-15.49, -0.83, 11.68], [-17.79, -4.22, 11.7], [-14.47, -4.22, 13.54], [-18.78, -0.83, 13.56], [-12.25, -3.16, 13.6], [-15.62, -0.9, 15.42], [-13.28, -0.19, 15.5], [-15.54, -3.36, 15.57], [-17.88, -4.06, 15.64], [-16.65, 0.0, 17.46], [-14.38, -3.99, 17.51], [-18.87, -1.05, 17.53], [-15.54, -1.05, 19.37], [-17.71, -3.99, 19.39], [-13.32, 0.0, 19.44], [-14.55, -4.06, 21.26], [-12.21, -3.36, 21.33], [-16.61, -0.19, 21.4], [-18.95, -0.9, 21.48], [-15.58, -3.16, 23.3], [-15.45, -0.83, 23.34], [-17.8, -4.22, 23.36], [-14.45, -4.15, 25.3], [-18.86, -0.82, 25.24], [-12.17, -3.12, 25.29], [-15.63, -0.81, 26.98], [-13.17, -0.18, 27.04], [-15.65, -3.22, 27.21], [-17.9, -4.07, 27.38], [-16.96, 0.03, 28.75], [-14.22, -4.0, 29.22], [-18.94, -0.87, 29.37], [-15.27, -5.24, 48.37], [-17.19, 0.71, 47.28], [-16.97, 0.32, 46.09], [-16.38, -0.48, 44.83], [-2.2, 2.06, 44.15], [-13.49, -0.44, 44.84], [-17.71, -2.97, 44.45], [-12.26, -0.14, 44.84], [-14.64, -0.67, 44.86], [-18.45, -3.95, 44.18], [-16.94, -2.11, 44.66], [-2.68, 0.65, 43.41], [-16.7, 0.16, 43.3], [-1.93, -0.04, 42.71], [-16.86, 1.18, 42.68], [-3.39, 5.61, 42.03], [-14.86, -4.17, 42.02], [-3.0, 4.66, 40.7], [-15.26, -3.2, 40.7], [-18.05, -2.43, 40.7], [-13.61, -0.84, 40.7], [-16.87, -2.65, 40.72], [-1.4, 4.1, 40.68], [-14.28, -1.84, 40.7], [-12.9, 0.13, 40.7], [-14.91, -4.14, 39.35], [-3.4, 5.62, 39.38], [-14.74, -4.8, 38.36], [-1.36, -0.06, 38.37], [-16.76, 0.87, 37.37], [-1.49, 0.58, 37.36], [-16.38, -0.09, 36.04], [-1.89, 1.54, 36.04], [-13.59, -0.85, 36.04], [-18.06, -2.43, 36.05], [-12.41, -1.07, 36.06], [-14.77, -0.65, 36.03], [-0.91, 2.91, 36.04], [-17.36, -1.45, 36.04], [-1.59, 0.54, 34.71], [-16.64, 0.81, 34.63], [-3.24, 5.78, 34.5], [-14.49, -5.06, 33.52], [-2.75, 4.69, 34.29], [-14.46, -4.61, 32.39], [-2.53, 3.8, 32.85], [-15.07, -3.42, 31.36], [-17.75, -3.17, 32.04], [-13.61, -1.06, 31.94], [-16.75, -3.38, 31.38], [-18.73, -2.99, 32.7], [-14.46, -1.9, 31.7], [-12.84, -0.19, 32.22], [-2.92, 4.82, 31.59], [-3.96, 5.3, 31.14], [-9.52, -1.83, 30.26], [-6.35, -2.07, 48.37], [-8.28, 3.87, 47.28], [-8.06, 3.49, 46.09], [-7.46, 2.68, 44.83], [-11.12, -1.11, 44.15], [-4.57, 2.72, 44.84], [-8.8, 0.2, 44.45], [-3.34, 3.02, 44.84], [-5.72, 2.49, 44.86], [-9.53, -0.78, 44.18], [-8.02, 1.05, 44.66], [-11.6, -2.52, 43.41], [-7.78, 3.32, 43.3], [-10.84, -3.21, 42.71], [-7.94, 4.34, 42.68], [-12.3, 2.45, 42.03], [-5.94, -1.0, 42.02], [-11.92, 1.49, 40.7], [-6.35, -0.04, 40.7], [-9.13, 0.73, 40.7], [-4.69, 2.32, 40.7], [-7.95, 0.51, 40.72], [-10.31, 0.94, 40.68], [-5.36, 1.32, 40.7], [-3.98, 3.29, 40.7], [-5.99, -0.98, 39.35], [-12.31, 2.46, 39.38], [-5.83, -1.63, 38.36], [-10.27, -3.23, 38.37], [-7.84, 4.03, 37.37], [-10.4, -2.59, 37.36], [-7.46, 3.08, 36.04], [-10.81, -1.62, 36.04], [-4.67, 2.31, 36.04], [-9.15, 0.74, 36.05], [-3.49, 2.1, 36.06], [-5.86, 2.52, 36.03], [-9.82, -0.26, 36.04], [-8.44, 1.71, 36.04], [-10.59, -2.52, 34.65], [-7.74, 3.98, 34.65], [-12.3, 2.73, 34.3], [-5.88, -1.93, 33.56], [-11.88, 1.66, 33.94], [-6.17, -1.53, 32.45], [-11.76, 1.12, 32.31], [-6.3, -0.15, 31.47], [-9.02, 0.51, 31.86], [-4.35, 1.72, 32.41], [-7.85, 0.49, 31.54], [-10.18, 0.55, 32.15], [-5.24, 1.03, 31.98], [-3.49, 2.41, 32.9], [-12.2, 2.37, 31.29], [-9.78, -2.88, 30.77], [-2.81, -0.52, 30.72]], "largest_force_eV_per_A": 0.043}, "notes_on_the_results": {"warnings": ["The slab of SiC₂N₄ carries a field, by which its levels are put 0.51 eV higher at the interface than in its middle. The values are less sure for that.", "Alone, the slab of SiC₂N₄ has states deep in its gap, as a face that isn't fully reconstructed does. Its bare levels, the dipole and the work may therefore be far from a real surface's, and so may the line-up where the crystals hardly bond.", "The joined cell has rearranged, moving an atom of N in SiC₂N₄ by 3.2 Å, and another search could end elsewhere.", "Alone, the slab of SiC₂N₄ has rearranged, moving an atom of N by 4.2 Å. Its bare levels are that slab's, and the work is measured against it.", "In the joined cell, through much of the slab of SiC₂N₄, some distances between neighbours have changed by about 1.0 Å beyond any strain, so it may no longer have the structure that is named."]}, "run_times": ["structure search with the learned potential PET-MAD and D3 (232 atoms): 843 s on 16 vCPUs (AMD EPYC).", "r²SCAN+rVV10 potentials and edges of a bulk crystal in our DFT code, 2 runs (10 to 14 atoms): 5 to 39 s each on 16 vCPUs (AMD EPYC).", "HSE06 band edges of a bulk crystal in our DFT code, 2 runs (10 to 14 atoms): 7 to 19 s each on 16 vCPUs (AMD EPYC).", "r²SCAN+rVV10 relaxation of a slab in our DFT code (232 atoms): 1,322 s on 60 vCPUs (Intel Xeon).", "r²SCAN+rVV10 single point of a slab in our DFT code (232 atoms): 379 s on 60 vCPUs (Intel Xeon).", "r²SCAN+rVV10 relaxation of a slab in our DFT code, 3 runs (112 to 120 atoms): 143 to 1,137 s each on 16 vCPUs (AMD EPYC, Intel Xeon).", "r²SCAN+rVV10 single point of a slab in our DFT code, 2 runs (112 to 120 atoms): 64 to 152 s each on 16 vCPUs (AMD EPYC, Intel Xeon)."]}